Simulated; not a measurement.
{"series": "Thermal ALD from RhCp(CO)2 and N2H4", "what_changes": "the film or its face", "about": "These values are gathered from the members' own records, and the series may have further members that aren't given here. A pair of members is compared in the methods that have both. The methods disagree on it if two put it in opposite orders, each by more than any stated margin, and it's otherwise too close to tell if one is within that margin. Signs are counted likewise. A percentage is null where the mean size is within the margin. Agreement between methods doesn't show that they're right.", "quantities": [{"quantity": "the lowest temperature at which the film grows, limited or not, in K", "methods_and_checks": ["Our own mean-field simulations of thermal ALD on one face of the film, every 25 °C from 50 to 650 °C, with rate constants from plane-wave DFT: rev-vdW-DF2's structures and vibrations, and each functional's single points. Doses are 10 Pa of the precursor for 2 s and 100 Pa of each co-reactant for 10 s. optB88-vdW is close kin to rev-vdW-DF2, and RPBE has no dispersion, which can give a molecule a false barrier to landing. The model has only the film's own surface and buries free carbon only where a quantity says so, so it can miss the decomposition that ends a real window. It assumes that by-products never return, so that an uphill cycle can run, that a dose of Si or B limits itself, and that just one layer of a compound film can react in a cycle, and mixes freely. It also assumes that H and a co-reactant's own species don't crowd the precursor's, though in DFT's layers they do. Many windows rest on that, so a note gives rev-vdW-DF2's value with shared crowding where it differs. Each cycle has its own list of steps, whose choice can change a carbon-bearing precursor's growth hundreds of times, and decide whether there is any. A full layer can jam, since a step's products need their whole size in it, which can give a false lack of growth. Growth can be very sensitive to those sizes: making one residue 7% smaller cut one cycle's a hundredfold, and giving fragments that differ only in H their own sizes, in place of one, moved some onsets by over 200 K, in several functionals alike. Growth counts as the film's where it's near its composition, the precursor doesn't go on depositing with its residues, and no one foreign solid stays favoured, with over one atom a nm² of its foreign elements on the face, through all the doses (in unlimited growth, the precursor's) of the last cycle, or of most of the last ones where they swing. One usually is after some dose, so a real film may be impure. Growth doesn't count as self-limited where a longer dose of the precursor, or of a co-reactant with Al or Zn, was found to raise the deposit steeply, to several layers. All four functionals put every checked deposition from a halide, a carbonyl or RuO4 too far uphill, by about half of its enthalpy's mean size, so a lack of growth, or etching, may be false even where they agree. This model missed our pass mark against published processes (70% of each outcome right, and temperatures within 50 K, better than guessing their median and 75% in order). So did an earlier version, whose cases guided its changes. It ran at its own doses, on flat faces, and is fitted to no case, but wasn't built blind to any. Growth counted, self-limited or not, at any temperature that the paper tried, unless one foreign solid stayed favoured. The figures are rev-vdW-DF2's. Its new cases are too few for a pass. Of 6 processes that grew the metal, it grew it in 3, but all of those are just old cases with one more dose. In 6 that grew an oxide or a nitride, it grew no metal, but nothing else either. For 7 precursors, its temperatures of decomposition were a mean 219 K from the published ones (42% of the absolute temperature; +162 K with its sign), or 120 K (23%; +40 K) if their carbon can become graphite, against 85 K for guessing their median. Many of the published ones are only upper bounds, and one is disputed. On the old cases, which are no test of the changes, it grew the metal in 19 of the 24 that did (RPBE in 4, and rev-vdW-DF2 in 2 if every adsorbate crowds every other), and wrongly in 3 of the 11 that didn't. It was off by 78 K (16%; +58 K) in 18 lowest reported temperatures of growth, against 47 K for guessing, and by 267 K (50%; +255 K) in 8 of decomposition, or 126 K (24%; +37 K) with graphite, against 86 K. Temperatures outside 50 to 650 °C count as those ends, and without graphite 9 of the 15 precursors didn't decompose below 650 °C. Most of the processes that grew the metal burn the ligands of Ru, Rh or Ir, and none confirms the model's growth from a chloride, or of a silicide or an aluminide. The model also missed our pass mark on published processes for Co, Cu, Ni, Pt, W and four nitrides, with no silicide or aluminide among them. They were listed beforehand, but the model was then changed after runs on closely related cycles, and a few weren't calculated. In rev-vdW-DF2 it grew the metal in 13 of 15 that did (7 if every adsorbate crowds every other, and 4 in RPBE), though two of those were only a Cu precursor's own decomposition. The count stayed at 13 until more of nitrogen's steps were added, which made it 14, but that came after these results had been seen, so the gain is no test. It grew the metal in just 2 of 12 more that had been set aside as poorer tests. It grew a conducting nitride in 2 of 10 that did, and only from 450 °C. Of 28 that gave an oxide, another nitride or nothing, it wrongly grew the conductor in 11 (4 with that crowding), and nothing in 14. With O₂ or O₃ as the only co-reactant, all 12 processes of Co, Cu, Ni and W really gave oxides, but it gave the metal in 7. It was off by a mean 122 K (23% of the absolute temperature; +89 K with its sign) in 11 lowest reported temperatures of growth, most of all on the nitrides, against 79 K for guessing their median. In 11 temperatures of decomposition, many only bounds and none on Cu or Ni, it was off by 264 K (51%; +264 K), or 135 K (26%; +84 K) with graphite, against 66 K. Those figures count as 650 °C the 2 that didn't grow below that, and the 7 that didn't decompose (1 with graphite)."], "members": [{"member": "Rh(100)", "note": "With shared crowding, 823 K. The cycles already deposit from 673 K in rev-vdW-DF2 (solid C), 398 K in r²SCAN+rVV10 (solid C), 398 K in optB88-vdW (solid C) and 723 K in RPBE (solid C), and only the favouring of that solid keeps this from counting. How much of it would form wasn't calculated. As the precursor lands, a ligand already lets go of much of its hold on the metal, so its binding includes that, and its first barriers aren't those of the whole molecule. Whether a search finds such a form is partly chance, and can make similar precursors' binding differ by over 2 eV. The precursor's carbon has no sink in the model's main runs, so any that stays shuts the face, and limits the growth by assumption. A lack of deposition by the precursor alone, or a window's upper end, is therefore no sign that it's stable. In the other limit, if its carbon can also become graphite with no barrier, which may be too easy, the precursor alone first goes on depositing at 250 °C in rev-vdW-DF2. Only bare C atoms and chains become graphite, so any other fragments can jam the face, and delay that by over 100 K. ", "rev-vdW-DF2": 723.0, "r²SCAN+rVV10": 748.0, "optB88-vdW": 723.0, "RPBE": 748.0}, {"member": "Rh(111)", "note": "With shared crowding, 798 K. The cycles already deposit from 673 K in rev-vdW-DF2 (solid C), 673 K in optB88-vdW (solid C) and 598 K in RPBE (solid C), and only the favouring of that solid keeps this from counting. How much of it would form wasn't calculated. The precursor's carbon has no sink in the model's main runs, so any that stays shuts the face, and limits the growth by assumption. A lack of deposition by the precursor alone, or a window's upper end, is therefore no sign that it's stable. In the other limit, if its carbon can also become graphite with no barrier, which may be too easy, the precursor alone first goes on depositing at 400 °C in rev-vdW-DF2. Only bare C atoms and chains become graphite, so any other fragments can jam the face, and delay that by over 100 K. At 400 °C in r²SCAN+rVV10, where no growth is given, Rh starts to deposit within 200 more cycles, though perhaps not as the pure film. A functional was run so long at one temperature at most, so growth may start late at others too. At 400 °C in rev-vdW-DF2; 400 °C in optB88-vdW the cycles don't settle, but swing, and their mean is given. Such swings need the model's uniform layer, and may not be real.", "rev-vdW-DF2": 698.0, "r²SCAN+rVV10": 698.0, "optB88-vdW": 698.0, "RPBE": 648.0}, {"member": "Rh(211)", "note": "With shared crowding, 698 K. The cycles already deposit from 573 K in rev-vdW-DF2 (solid C), 573 K in r²SCAN+rVV10 (solid C), 548 K in optB88-vdW (solid C) and 548 K in RPBE (solid C), and only the favouring of that solid keeps this from counting. How much of it would form wasn't calculated. At 375 °C rev-vdW-DF2 favours solid C after RhCp(CO)2, by 1.15 eV an atom. The model keeps such atoms on top, for another dose to remove, so a real film may be less pure, or that solid. In the model all sites are alike, and each fragment and top has the best place that was found, so on this face every site can act as the step's edge, and the terraces have no paths of their own. As the precursor lands, a ligand already lets go of much of its hold on the metal, so its binding includes that, and its first barriers aren't those of the whole molecule. Whether a search finds such a form is partly chance, and can make similar precursors' binding differ by over 2 eV. The precursor's carbon has no sink in the model's main runs, so any that stays shuts the face, and limits the growth by assumption. A lack of deposition by the precursor alone, or a window's upper end, is therefore no sign that it's stable. In the other limit, if its carbon can also become graphite with no barrier, which may be too easy, the precursor alone first goes on depositing at 350 °C in rev-vdW-DF2. Only bare C atoms and chains become graphite, so any other fragments can jam the face, and delay that by over 100 K.", "rev-vdW-DF2": 623.0, "r²SCAN+rVV10": 623.0, "optB88-vdW": 598.0, "RPBE": 573.0}], "agreement": {"margin": 25.0, "all methods but RPBE": {"on_each_member's_sign": {"agree": 3, "disagree": 0}, "on_each_pair's_order": {"agree": 2, "disagree": 0, "too_close_to_tell": 1}}, "all methods": {"on_each_member's_sign": {"agree": 3, "disagree": 0}, "on_each_pair's_order": {"agree": 2, "disagree": 0, "too_close_to_tell": 1}}, "r²SCAN+rVV10 against rev-vdW-DF2": {"on_each_member's_sign": {"agree": 3, "disagree": 0}, "on_each_pair's_order": {"agree": 2, "disagree": 0, "too_close_to_tell": 1}, "mean_difference": 8.33, "mean_absolute_difference_as_percent_of_the_mean_size": 1.2, "mean_absolute_difference_in_changes_between_members_as_percent_of_their_mean_size": 25.0}, "optB88-vdW against rev-vdW-DF2": {"on_each_member's_sign": {"agree": 3, "disagree": 0}, "on_each_pair's_order": {"agree": 2, "disagree": 0, "too_close_to_tell": 1}, "mean_difference": -8.33, "mean_absolute_difference_as_percent_of_the_mean_size": 1.2, "mean_absolute_difference_in_changes_between_members_as_percent_of_their_mean_size": 25.0}, "RPBE against rev-vdW-DF2": {"on_each_member's_sign": {"agree": 3, "disagree": 0}, "on_each_pair's_order": {"agree": 2, "disagree": 0, "too_close_to_tell": 1}, "mean_difference": -25.0, "mean_absolute_difference_as_percent_of_the_mean_size": 6.1, "mean_absolute_difference_in_changes_between_members_as_percent_of_their_mean_size": 75.0}}}, {"quantity": "the lowest temperature at which one dose of the precursor by itself leaves a C atom a nm² in broken ligands, in K", "methods_and_checks": ["Our own mean-field simulations of thermal ALD on one face of the film, every 25 °C from 50 to 650 °C, with rate constants from plane-wave DFT: rev-vdW-DF2's structures and vibrations, and each functional's single points. Doses are 10 Pa of the precursor for 2 s and 100 Pa of each co-reactant for 10 s. optB88-vdW is close kin to rev-vdW-DF2, and RPBE has no dispersion, which can give a molecule a false barrier to landing. The model has only the film's own surface and buries free carbon only where a quantity says so, so it can miss the decomposition that ends a real window. It assumes that by-products never return, so that an uphill cycle can run, that a dose of Si or B limits itself, and that just one layer of a compound film can react in a cycle, and mixes freely. It also assumes that H and a co-reactant's own species don't crowd the precursor's, though in DFT's layers they do. Many windows rest on that, so a note gives rev-vdW-DF2's value with shared crowding where it differs. Each cycle has its own list of steps, whose choice can change a carbon-bearing precursor's growth hundreds of times, and decide whether there is any. A full layer can jam, since a step's products need their whole size in it, which can give a false lack of growth. Growth can be very sensitive to those sizes: making one residue 7% smaller cut one cycle's a hundredfold, and giving fragments that differ only in H their own sizes, in place of one, moved some onsets by over 200 K, in several functionals alike. Growth counts as the film's where it's near its composition, the precursor doesn't go on depositing with its residues, and no one foreign solid stays favoured, with over one atom a nm² of its foreign elements on the face, through all the doses (in unlimited growth, the precursor's) of the last cycle, or of most of the last ones where they swing. One usually is after some dose, so a real film may be impure. Growth doesn't count as self-limited where a longer dose of the precursor, or of a co-reactant with Al or Zn, was found to raise the deposit steeply, to several layers. All four functionals put every checked deposition from a halide, a carbonyl or RuO4 too far uphill, by about half of its enthalpy's mean size, so a lack of growth, or etching, may be false even where they agree. This model missed our pass mark against published processes (70% of each outcome right, and temperatures within 50 K, better than guessing their median and 75% in order). So did an earlier version, whose cases guided its changes. It ran at its own doses, on flat faces, and is fitted to no case, but wasn't built blind to any. Growth counted, self-limited or not, at any temperature that the paper tried, unless one foreign solid stayed favoured. The figures are rev-vdW-DF2's. Its new cases are too few for a pass. Of 6 processes that grew the metal, it grew it in 3, but all of those are just old cases with one more dose. In 6 that grew an oxide or a nitride, it grew no metal, but nothing else either. For 7 precursors, its temperatures of decomposition were a mean 219 K from the published ones (42% of the absolute temperature; +162 K with its sign), or 120 K (23%; +40 K) if their carbon can become graphite, against 85 K for guessing their median. Many of the published ones are only upper bounds, and one is disputed. On the old cases, which are no test of the changes, it grew the metal in 19 of the 24 that did (RPBE in 4, and rev-vdW-DF2 in 2 if every adsorbate crowds every other), and wrongly in 3 of the 11 that didn't. It was off by 78 K (16%; +58 K) in 18 lowest reported temperatures of growth, against 47 K for guessing, and by 267 K (50%; +255 K) in 8 of decomposition, or 126 K (24%; +37 K) with graphite, against 86 K. Temperatures outside 50 to 650 °C count as those ends, and without graphite 9 of the 15 precursors didn't decompose below 650 °C. Most of the processes that grew the metal burn the ligands of Ru, Rh or Ir, and none confirms the model's growth from a chloride, or of a silicide or an aluminide. The model also missed our pass mark on published processes for Co, Cu, Ni, Pt, W and four nitrides, with no silicide or aluminide among them. They were listed beforehand, but the model was then changed after runs on closely related cycles, and a few weren't calculated. In rev-vdW-DF2 it grew the metal in 13 of 15 that did (7 if every adsorbate crowds every other, and 4 in RPBE), though two of those were only a Cu precursor's own decomposition. The count stayed at 13 until more of nitrogen's steps were added, which made it 14, but that came after these results had been seen, so the gain is no test. It grew the metal in just 2 of 12 more that had been set aside as poorer tests. It grew a conducting nitride in 2 of 10 that did, and only from 450 °C. Of 28 that gave an oxide, another nitride or nothing, it wrongly grew the conductor in 11 (4 with that crowding), and nothing in 14. With O₂ or O₃ as the only co-reactant, all 12 processes of Co, Cu, Ni and W really gave oxides, but it gave the metal in 7. It was off by a mean 122 K (23% of the absolute temperature; +89 K with its sign) in 11 lowest reported temperatures of growth, most of all on the nitrides, against 79 K for guessing their median. In 11 temperatures of decomposition, many only bounds and none on Cu or Ni, it was off by 264 K (51%; +264 K), or 135 K (26%; +84 K) with graphite, against 66 K. Those figures count as 650 °C the 2 that didn't grow below that, and the 7 that didn't decompose (1 with graphite)."], "members": [{"member": "Rh(100)", "note": "Perhaps lower in rev-vdW-DF2 and RPBE. As the precursor lands, a ligand already lets go of much of its hold on the metal, so its binding includes that, and its first barriers aren't those of the whole molecule. Whether a search finds such a form is partly chance, and can make similar precursors' binding differ by over 2 eV. The precursor's carbon has no sink in the model's main runs, so any that stays shuts the face, and limits the growth by assumption. A lack of deposition by the precursor alone, or a window's upper end, is therefore no sign that it's stable. In the other limit, if its carbon can also become graphite with no barrier, which may be too easy, the precursor alone first goes on depositing at 250 °C in rev-vdW-DF2. Only bare C atoms and chains become graphite, so any other fragments can jam the face, and delay that by over 100 K.", "rev-vdW-DF2": 323.0, "r²SCAN+rVV10": 348.0, "optB88-vdW": 348.0, "RPBE": 323.0}, {"member": "Rh(111)", "note": "With shared crowding, 373 K. The precursor's carbon has no sink in the model's main runs, so any that stays shuts the face, and limits the growth by assumption. A lack of deposition by the precursor alone, or a window's upper end, is therefore no sign that it's stable. In the other limit, if its carbon can also become graphite with no barrier, which may be too easy, the precursor alone first goes on depositing at 400 °C in rev-vdW-DF2. Only bare C atoms and chains become graphite, so any other fragments can jam the face, and delay that by over 100 K.", "rev-vdW-DF2": 348.0, "r²SCAN+rVV10": 348.0, "optB88-vdW": 373.0, "RPBE": 373.0}, {"member": "Rh(211)", "note": "Perhaps lower in rev-vdW-DF2, r²SCAN+rVV10 and optB88-vdW. In the model all sites are alike, and each fragment and top has the best place that was found, so on this face every site can act as the step's edge, and the terraces have no paths of their own. As the precursor lands, a ligand already lets go of much of its hold on the metal, so its binding includes that, and its first barriers aren't those of the whole molecule. Whether a search finds such a form is partly chance, and can make similar precursors' binding differ by over 2 eV. The precursor's carbon has no sink in the model's main runs, so any that stays shuts the face, and limits the growth by assumption. A lack of deposition by the precursor alone, or a window's upper end, is therefore no sign that it's stable. In the other limit, if its carbon can also become graphite with no barrier, which may be too easy, the precursor alone first goes on depositing at 350 °C in rev-vdW-DF2. Only bare C atoms and chains become graphite, so any other fragments can jam the face, and delay that by over 100 K.", "rev-vdW-DF2": 323.0, "r²SCAN+rVV10": 323.0, "optB88-vdW": 323.0, "RPBE": 373.0}], "agreement": {"margin": 25.0, "all methods but RPBE": {"on_each_member's_sign": {"agree": 3, "disagree": 0}, "on_each_pair's_order": {"agree": 0, "disagree": 0, "too_close_to_tell": 3}}, "all methods": {"on_each_member's_sign": {"agree": 3, "disagree": 0}, "on_each_pair's_order": {"agree": 0, "disagree": 0, "too_close_to_tell": 3}}, "r²SCAN+rVV10 against rev-vdW-DF2": {"on_each_member's_sign": {"agree": 3, "disagree": 0}, "on_each_pair's_order": {"agree": 0, "disagree": 0, "too_close_to_tell": 3}, "mean_difference": 8.33, "mean_absolute_difference_as_percent_of_the_mean_size": 2.5, "mean_absolute_difference_in_changes_between_members_as_percent_of_their_mean_size": null}, "optB88-vdW against rev-vdW-DF2": {"on_each_member's_sign": {"agree": 3, "disagree": 0}, "on_each_pair's_order": {"agree": 0, "disagree": 0, "too_close_to_tell": 3}, "mean_difference": 16.7, "mean_absolute_difference_as_percent_of_the_mean_size": 5.0, "mean_absolute_difference_in_changes_between_members_as_percent_of_their_mean_size": null}, "RPBE against rev-vdW-DF2": {"on_each_member's_sign": {"agree": 3, "disagree": 0}, "on_each_pair's_order": {"agree": 0, "disagree": 0, "too_close_to_tell": 3}, "mean_difference": 25.0, "mean_absolute_difference_as_percent_of_the_mean_size": 7.5, "mean_absolute_difference_in_changes_between_members_as_percent_of_their_mean_size": null}}}, {"quantity": "the lowest temperature at which the precursor by itself goes on depositing if its carbon can also become graphite with no barrier, in K", "methods_and_checks": ["Our own mean-field simulations of thermal ALD on one face of the film, every 25 °C from 50 to 650 °C, with rate constants from plane-wave DFT: rev-vdW-DF2's structures and vibrations, and each functional's single points. Doses are 10 Pa of the precursor for 2 s and 100 Pa of each co-reactant for 10 s. optB88-vdW is close kin to rev-vdW-DF2, and RPBE has no dispersion, which can give a molecule a false barrier to landing. The model has only the film's own surface and buries free carbon only where a quantity says so, so it can miss the decomposition that ends a real window. It assumes that by-products never return, so that an uphill cycle can run, that a dose of Si or B limits itself, and that just one layer of a compound film can react in a cycle, and mixes freely. It also assumes that H and a co-reactant's own species don't crowd the precursor's, though in DFT's layers they do. Many windows rest on that, so a note gives rev-vdW-DF2's value with shared crowding where it differs. Each cycle has its own list of steps, whose choice can change a carbon-bearing precursor's growth hundreds of times, and decide whether there is any. A full layer can jam, since a step's products need their whole size in it, which can give a false lack of growth. Growth can be very sensitive to those sizes: making one residue 7% smaller cut one cycle's a hundredfold, and giving fragments that differ only in H their own sizes, in place of one, moved some onsets by over 200 K, in several functionals alike. Growth counts as the film's where it's near its composition, the precursor doesn't go on depositing with its residues, and no one foreign solid stays favoured, with over one atom a nm² of its foreign elements on the face, through all the doses (in unlimited growth, the precursor's) of the last cycle, or of most of the last ones where they swing. One usually is after some dose, so a real film may be impure. Growth doesn't count as self-limited where a longer dose of the precursor, or of a co-reactant with Al or Zn, was found to raise the deposit steeply, to several layers. All four functionals put every checked deposition from a halide, a carbonyl or RuO4 too far uphill, by about half of its enthalpy's mean size, so a lack of growth, or etching, may be false even where they agree. This model missed our pass mark against published processes (70% of each outcome right, and temperatures within 50 K, better than guessing their median and 75% in order). So did an earlier version, whose cases guided its changes. It ran at its own doses, on flat faces, and is fitted to no case, but wasn't built blind to any. Growth counted, self-limited or not, at any temperature that the paper tried, unless one foreign solid stayed favoured. The figures are rev-vdW-DF2's. Its new cases are too few for a pass. Of 6 processes that grew the metal, it grew it in 3, but all of those are just old cases with one more dose. In 6 that grew an oxide or a nitride, it grew no metal, but nothing else either. For 7 precursors, its temperatures of decomposition were a mean 219 K from the published ones (42% of the absolute temperature; +162 K with its sign), or 120 K (23%; +40 K) if their carbon can become graphite, against 85 K for guessing their median. Many of the published ones are only upper bounds, and one is disputed. On the old cases, which are no test of the changes, it grew the metal in 19 of the 24 that did (RPBE in 4, and rev-vdW-DF2 in 2 if every adsorbate crowds every other), and wrongly in 3 of the 11 that didn't. It was off by 78 K (16%; +58 K) in 18 lowest reported temperatures of growth, against 47 K for guessing, and by 267 K (50%; +255 K) in 8 of decomposition, or 126 K (24%; +37 K) with graphite, against 86 K. Temperatures outside 50 to 650 °C count as those ends, and without graphite 9 of the 15 precursors didn't decompose below 650 °C. Most of the processes that grew the metal burn the ligands of Ru, Rh or Ir, and none confirms the model's growth from a chloride, or of a silicide or an aluminide. The model also missed our pass mark on published processes for Co, Cu, Ni, Pt, W and four nitrides, with no silicide or aluminide among them. They were listed beforehand, but the model was then changed after runs on closely related cycles, and a few weren't calculated. In rev-vdW-DF2 it grew the metal in 13 of 15 that did (7 if every adsorbate crowds every other, and 4 in RPBE), though two of those were only a Cu precursor's own decomposition. The count stayed at 13 until more of nitrogen's steps were added, which made it 14, but that came after these results had been seen, so the gain is no test. It grew the metal in just 2 of 12 more that had been set aside as poorer tests. It grew a conducting nitride in 2 of 10 that did, and only from 450 °C. Of 28 that gave an oxide, another nitride or nothing, it wrongly grew the conductor in 11 (4 with that crowding), and nothing in 14. With O₂ or O₃ as the only co-reactant, all 12 processes of Co, Cu, Ni and W really gave oxides, but it gave the metal in 7. It was off by a mean 122 K (23% of the absolute temperature; +89 K with its sign) in 11 lowest reported temperatures of growth, most of all on the nitrides, against 79 K for guessing their median. In 11 temperatures of decomposition, many only bounds and none on Cu or Ni, it was off by 264 K (51%; +264 K), or 135 K (26%; +84 K) with graphite, against 66 K. Those figures count as 650 °C the 2 that didn't grow below that, and the 7 that didn't decompose (1 with graphite)."], "members": [{"member": "Rh(100)", "note": "As the precursor lands, a ligand already lets go of much of its hold on the metal, so its binding includes that, and its first barriers aren't those of the whole molecule. Whether a search finds such a form is partly chance, and can make similar precursors' binding differ by over 2 eV. The precursor's carbon has no sink in the model's main runs, so any that stays shuts the face, and limits the growth by assumption. A lack of deposition by the precursor alone, or a window's upper end, is therefore no sign that it's stable. In the other limit, if its carbon can also become graphite with no barrier, which may be too easy, the precursor alone first goes on depositing at 250 °C in rev-vdW-DF2. Only bare C atoms and chains become graphite, so any other fragments can jam the face, and delay that by over 100 K.", "rev-vdW-DF2": 523.0, "r²SCAN+rVV10": 548.0, "optB88-vdW": 498.0, "RPBE": 498.0}, {"member": "Rh(111)", "note": "The precursor's carbon has no sink in the model's main runs, so any that stays shuts the face, and limits the growth by assumption. A lack of deposition by the precursor alone, or a window's upper end, is therefore no sign that it's stable. In the other limit, if its carbon can also become graphite with no barrier, which may be too easy, the precursor alone first goes on depositing at 400 °C in rev-vdW-DF2. Only bare C atoms and chains become graphite, so any other fragments can jam the face, and delay that by over 100 K.", "rev-vdW-DF2": 673.0, "r²SCAN+rVV10": 673.0, "optB88-vdW": 673.0, "RPBE": 598.0}, {"member": "Rh(211)", "note": "With shared crowding, 498 K. In the model all sites are alike, and each fragment and top has the best place that was found, so on this face every site can act as the step's edge, and the terraces have no paths of their own. As the precursor lands, a ligand already lets go of much of its hold on the metal, so its binding includes that, and its first barriers aren't those of the whole molecule. Whether a search finds such a form is partly chance, and can make similar precursors' binding differ by over 2 eV. The precursor's carbon has no sink in the model's main runs, so any that stays shuts the face, and limits the growth by assumption. A lack of deposition by the precursor alone, or a window's upper end, is therefore no sign that it's stable. In the other limit, if its carbon can also become graphite with no barrier, which may be too easy, the precursor alone first goes on depositing at 350 °C in rev-vdW-DF2. Only bare C atoms and chains become graphite, so any other fragments can jam the face, and delay that by over 100 K.", "rev-vdW-DF2": 623.0, "r²SCAN+rVV10": 673.0, "optB88-vdW": 623.0, "RPBE": 573.0}], "agreement": {"margin": 25.0, "all methods but RPBE": {"on_each_member's_sign": {"agree": 3, "disagree": 0}, "on_each_pair's_order": {"agree": 2, "disagree": 0, "too_close_to_tell": 1}}, "all methods": {"on_each_member's_sign": {"agree": 3, "disagree": 0}, "on_each_pair's_order": {"agree": 2, "disagree": 0, "too_close_to_tell": 1}}, "r²SCAN+rVV10 against rev-vdW-DF2": {"on_each_member's_sign": {"agree": 3, "disagree": 0}, "on_each_pair's_order": {"agree": 2, "disagree": 0, "too_close_to_tell": 1}, "mean_difference": 25.0, "mean_absolute_difference_as_percent_of_the_mean_size": 4.1, "mean_absolute_difference_in_changes_between_members_as_percent_of_their_mean_size": 33.3}, "optB88-vdW against rev-vdW-DF2": {"on_each_member's_sign": {"agree": 3, "disagree": 0}, "on_each_pair's_order": {"agree": 3, "disagree": 0}, "mean_difference": -8.33, "mean_absolute_difference_as_percent_of_the_mean_size": 1.4, "mean_absolute_difference_in_changes_between_members_as_percent_of_their_mean_size": 16.7}, "RPBE against rev-vdW-DF2": {"on_each_member's_sign": {"agree": 3, "disagree": 0}, "on_each_pair's_order": {"agree": 2, "disagree": 0, "too_close_to_tell": 1}, "mean_difference": -50.0, "mean_absolute_difference_as_percent_of_the_mean_size": 8.2, "mean_absolute_difference_in_changes_between_members_as_percent_of_their_mean_size": 33.3}}}, {"quantity": "the width of the film's window of self-limited growth up to 400 °C, in K (25 for each temperature in it)", "methods_and_checks": ["Our own mean-field simulations of thermal ALD on one face of the film, every 25 °C from 50 to 650 °C, with rate constants from plane-wave DFT: rev-vdW-DF2's structures and vibrations, and each functional's single points. Doses are 10 Pa of the precursor for 2 s and 100 Pa of each co-reactant for 10 s. optB88-vdW is close kin to rev-vdW-DF2, and RPBE has no dispersion, which can give a molecule a false barrier to landing. The model has only the film's own surface and buries free carbon only where a quantity says so, so it can miss the decomposition that ends a real window. It assumes that by-products never return, so that an uphill cycle can run, that a dose of Si or B limits itself, and that just one layer of a compound film can react in a cycle, and mixes freely. It also assumes that H and a co-reactant's own species don't crowd the precursor's, though in DFT's layers they do. Many windows rest on that, so a note gives rev-vdW-DF2's value with shared crowding where it differs. Each cycle has its own list of steps, whose choice can change a carbon-bearing precursor's growth hundreds of times, and decide whether there is any. A full layer can jam, since a step's products need their whole size in it, which can give a false lack of growth. Growth can be very sensitive to those sizes: making one residue 7% smaller cut one cycle's a hundredfold, and giving fragments that differ only in H their own sizes, in place of one, moved some onsets by over 200 K, in several functionals alike. Growth counts as the film's where it's near its composition, the precursor doesn't go on depositing with its residues, and no one foreign solid stays favoured, with over one atom a nm² of its foreign elements on the face, through all the doses (in unlimited growth, the precursor's) of the last cycle, or of most of the last ones where they swing. One usually is after some dose, so a real film may be impure. Growth doesn't count as self-limited where a longer dose of the precursor, or of a co-reactant with Al or Zn, was found to raise the deposit steeply, to several layers. All four functionals put every checked deposition from a halide, a carbonyl or RuO4 too far uphill, by about half of its enthalpy's mean size, so a lack of growth, or etching, may be false even where they agree. This model missed our pass mark against published processes (70% of each outcome right, and temperatures within 50 K, better than guessing their median and 75% in order). So did an earlier version, whose cases guided its changes. It ran at its own doses, on flat faces, and is fitted to no case, but wasn't built blind to any. Growth counted, self-limited or not, at any temperature that the paper tried, unless one foreign solid stayed favoured. The figures are rev-vdW-DF2's. Its new cases are too few for a pass. Of 6 processes that grew the metal, it grew it in 3, but all of those are just old cases with one more dose. In 6 that grew an oxide or a nitride, it grew no metal, but nothing else either. For 7 precursors, its temperatures of decomposition were a mean 219 K from the published ones (42% of the absolute temperature; +162 K with its sign), or 120 K (23%; +40 K) if their carbon can become graphite, against 85 K for guessing their median. Many of the published ones are only upper bounds, and one is disputed. On the old cases, which are no test of the changes, it grew the metal in 19 of the 24 that did (RPBE in 4, and rev-vdW-DF2 in 2 if every adsorbate crowds every other), and wrongly in 3 of the 11 that didn't. It was off by 78 K (16%; +58 K) in 18 lowest reported temperatures of growth, against 47 K for guessing, and by 267 K (50%; +255 K) in 8 of decomposition, or 126 K (24%; +37 K) with graphite, against 86 K. Temperatures outside 50 to 650 °C count as those ends, and without graphite 9 of the 15 precursors didn't decompose below 650 °C. Most of the processes that grew the metal burn the ligands of Ru, Rh or Ir, and none confirms the model's growth from a chloride, or of a silicide or an aluminide. The model also missed our pass mark on published processes for Co, Cu, Ni, Pt, W and four nitrides, with no silicide or aluminide among them. They were listed beforehand, but the model was then changed after runs on closely related cycles, and a few weren't calculated. In rev-vdW-DF2 it grew the metal in 13 of 15 that did (7 if every adsorbate crowds every other, and 4 in RPBE), though two of those were only a Cu precursor's own decomposition. The count stayed at 13 until more of nitrogen's steps were added, which made it 14, but that came after these results had been seen, so the gain is no test. It grew the metal in just 2 of 12 more that had been set aside as poorer tests. It grew a conducting nitride in 2 of 10 that did, and only from 450 °C. Of 28 that gave an oxide, another nitride or nothing, it wrongly grew the conductor in 11 (4 with that crowding), and nothing in 14. With O₂ or O₃ as the only co-reactant, all 12 processes of Co, Cu, Ni and W really gave oxides, but it gave the metal in 7. It was off by a mean 122 K (23% of the absolute temperature; +89 K with its sign) in 11 lowest reported temperatures of growth, most of all on the nitrides, against 79 K for guessing their median. In 11 temperatures of decomposition, many only bounds and none on Cu or Ni, it was off by 264 K (51%; +264 K), or 135 K (26%; +84 K) with graphite, against 66 K. Those figures count as 650 °C the 2 that didn't grow below that, and the 7 that didn't decompose (1 with graphite)."], "members": [{"member": "Rh(100)", "note": "As the precursor lands, a ligand already lets go of much of its hold on the metal, so its binding includes that, and its first barriers aren't those of the whole molecule. Whether a search finds such a form is partly chance, and can make similar precursors' binding differ by over 2 eV. The precursor's carbon has no sink in the model's main runs, so any that stays shuts the face, and limits the growth by assumption. A lack of deposition by the precursor alone, or a window's upper end, is therefore no sign that it's stable. In the other limit, if its carbon can also become graphite with no barrier, which may be too easy, the precursor alone first goes on depositing at 250 °C in rev-vdW-DF2. Only bare C atoms and chains become graphite, so any other fragments can jam the face, and delay that by over 100 K. ", "rev-vdW-DF2": 0.0, "r²SCAN+rVV10": 0.0, "optB88-vdW": 0.0, "RPBE": 0.0}, {"member": "Rh(111)", "note": "The precursor's carbon has no sink in the model's main runs, so any that stays shuts the face, and limits the growth by assumption. A lack of deposition by the precursor alone, or a window's upper end, is therefore no sign that it's stable. In the other limit, if its carbon can also become graphite with no barrier, which may be too easy, the precursor alone first goes on depositing at 400 °C in rev-vdW-DF2. Only bare C atoms and chains become graphite, so any other fragments can jam the face, and delay that by over 100 K. At 400 °C in r²SCAN+rVV10, where no growth is given, Rh starts to deposit within 200 more cycles, though perhaps not as the pure film. A functional was run so long at one temperature at most, so growth may start late at others too. At 400 °C in rev-vdW-DF2; 400 °C in optB88-vdW the cycles don't settle, but swing, and their mean is given. Such swings need the model's uniform layer, and may not be real.", "rev-vdW-DF2": 0.0, "r²SCAN+rVV10": 0.0, "optB88-vdW": 0.0, "RPBE": 50.0}, {"member": "Rh(211)", "note": "With shared crowding, 0 K. The precursor's own deposition leaves 0 K of rev-vdW-DF2's window if its carbon can also become graphite with no barrier. At 375 °C rev-vdW-DF2 favours solid C after RhCp(CO)2, by 1.15 eV an atom. The model keeps such atoms on top, for another dose to remove, so a real film may be less pure, or that solid. In the model all sites are alike, and each fragment and top has the best place that was found, so on this face every site can act as the step's edge, and the terraces have no paths of their own. As the precursor lands, a ligand already lets go of much of its hold on the metal, so its binding includes that, and its first barriers aren't those of the whole molecule. Whether a search finds such a form is partly chance, and can make similar precursors' binding differ by over 2 eV. The precursor's carbon has no sink in the model's main runs, so any that stays shuts the face, and limits the growth by assumption. A lack of deposition by the precursor alone, or a window's upper end, is therefore no sign that it's stable. In the other limit, if its carbon can also become graphite with no barrier, which may be too easy, the precursor alone first goes on depositing at 350 °C in rev-vdW-DF2. Only bare C atoms and chains become graphite, so any other fragments can jam the face, and delay that by over 100 K.", "rev-vdW-DF2": 75.0, "r²SCAN+rVV10": 75.0, "optB88-vdW": 100.0, "RPBE": 125.0}], "agreement": {"margin": 25.0, "all methods but RPBE": {"on_each_member's_sign": {"agree": 1, "disagree": 0, "too_close_to_tell": 2}, "on_each_pair's_order": {"agree": 2, "disagree": 0, "too_close_to_tell": 1}}, "all methods": {"on_each_member's_sign": {"agree": 1, "disagree": 0, "too_close_to_tell": 2}, "on_each_pair's_order": {"agree": 2, "disagree": 0, "too_close_to_tell": 1}}, "r²SCAN+rVV10 against rev-vdW-DF2": {"on_each_member's_sign": {"agree": 1, "disagree": 0, "too_close_to_tell": 2}, "on_each_pair's_order": {"agree": 2, "disagree": 0, "too_close_to_tell": 1}, "mean_difference": 0.0, "mean_absolute_difference_as_percent_of_the_mean_size": null, "mean_absolute_difference_in_changes_between_members_as_percent_of_their_mean_size": 0.0}, "optB88-vdW against rev-vdW-DF2": {"on_each_member's_sign": {"agree": 1, "disagree": 0, "too_close_to_tell": 2}, "on_each_pair's_order": {"agree": 2, "disagree": 0, "too_close_to_tell": 1}, "mean_difference": 8.33, "mean_absolute_difference_as_percent_of_the_mean_size": null, "mean_absolute_difference_in_changes_between_members_as_percent_of_their_mean_size": 33.3}, "RPBE against rev-vdW-DF2": {"on_each_member's_sign": {"agree": 1, "disagree": 0, "too_close_to_tell": 2}, "on_each_pair's_order": {"agree": 2, "disagree": 0, "too_close_to_tell": 1}, "mean_difference": 33.3, "mean_absolute_difference_as_percent_of_the_mean_size": null, "mean_absolute_difference_in_changes_between_members_as_percent_of_their_mean_size": 66.7}}}]}